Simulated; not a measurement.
{"title": "Ordered monolayers of R–Si(OH)₃ (R = phenyl) on α-cristobalite SiO₂(101) with 4.9 single silanols per nm²", "method": "Plane-wave PAW DFT in VASP 6.6.1, at 0 K with no vibrations. rev-vdW-DF2 relaxed the structures, and r²SCAN+rVV10, optB88-vdW and BEEF-vdW are single points on those. The three vdW-DFs use VASP's recommended PAW datasets at 500 eV, and r²SCAN+rVV10 harder ones at 600 eV. The single points have real-space projectors, a dipole correction and on a metal a finer mesh of k-points than the relaxations. Smearing is Gaussian, of 0.15 eV on a metal and otherwise 0.03, and energies are extrapolated to none. At each density, rigid molecules with extended chains were packed from random starts, the learned potential PET-MAD-S with D3 relaxed and varied the best of those, and DFT relaxed the lowest few. The free molecule is the lowest of up to four conformers, with its chain extended.", "known_errors": "This kind of calculation missed our marks against measured monolayers, each of which was compared at its measured density, or else at the one with the lowest energy per molecule. For 33 layers the change of work function was off by 0.5 to 0.6 eV (69 to 87%, by the functional), mostly too negative, which is about as poor as guessing one value. Only 8 of those were measured from a clean face, and there rev-vdW-DF2 was off by 0.4 eV (56%). The tilts of 22 were off by 23° (109%), mostly too large. The thicknesses of 13 were off by 18%, and the densities of 18 by 19%, both mostly too small. The energies are unchecked. A second, harder search of 55 random layers found a packing over 0.1 eV lower for 3 of them, by up to 0.3 eV (16%). It moved their changes of work function, which depend strongly on the packing, by about 0.14 eV (12%) on average, and by up to 1.6 eV. Finer k-points moved 16 layers' energies by at most 0.02 eV (0.3% on average). The layer is a perfect crystal with at most three molecules in its cell, on a flat face. So small a cell can space the heads unevenly, which overstates a layer's crowding. A real layer has disordered chains, domains and pinholes, and may rebuild the face, as thiolates do on Cu, Ag and Au by binding adatoms. The search started from the stated form of the head, with acidic protons free to move, so another form may be lower. No barrier to forming the layer, or to its falling apart, was calculated. The energies leave out the entropy that a gas loses on binding, and any solvent, so they don't by themselves say which density forms. Its silanols aren't condensed with each other, as a real silane layer's partly are.", "face": {"name": "α-cristobalite SiO₂(101) with 4.9 single silanols per nm²", "made": "The slab was cut from the bulk crystal, with two sheets of tetrahedra. Its lowest layers are held at the bulk's places, and their cut bonds are capped with H. Its top was annealed with the learned potential PET-MAD-S 1.6, and r²SCAN+rVV10 then chose among several forms. It keeps the lattice constants of r²SCAN+rVV10, and was relaxed again in each layer's own cell."}, "molecule": {"formula": "C₆H₈O₃Si", "smiles": "O[Si](O)(O)c1ccccc1", "R": "phenyl"}, "equation": "O–H* + R–Si(OH)₃ → O–Si(OH)₂R* + H₂O", "notation": "* marks what is on the face, and a negative energy is downhill from the clean face and the gas. A tilt is from the face's normal, and the thickness runs from the clean face's highest atom to each molecule's highest, both other than H, and is averaged over the cell's molecules. The change of work function is that of the vacuum level over the face, against that under the slab. It leaves out band bending.", "layers": [{"molecules_per_nm²": 4.9, "area_per_molecule_Å²": 20.4, "molecules_in_the_cell": 2, "k_points": "4×2", "energy_of_the_equation_per_molecule_eV": {"rev-vdW-DF2": -0.84, "r²SCAN+rVV10": -0.95, "optB88-vdW": -1.11, "BEEF-vdW": -0.42}, "energy_per_area_in_rev-vdW-DF2_eV_per_nm²": -4.1, "change_of_work_function_eV": {"rev-vdW-DF2": -0.57, "r²SCAN+rVV10": -0.55, "optB88-vdW": -0.57, "BEEF-vdW": -0.58}, "tilt_of_each_tail_degrees": [14, 16], "thickness_Å": 5.7, "each_molecule's_bonds_to_the_face_Å": ["Si–O 1.68", "Si–O 1.67"], "packings_relaxed_with_the_potential": 80, "DFT's_other_packings_above_it_eV_per_molecule": [0.02, 0.04], "notes_on_the_results": {"doubts": ["One of the face's O has moved by 1.1 Å under the layer, and the values include that change of the face."]}}, {"molecules_per_nm²": 2.45, "area_per_molecule_Å²": 40.8, "molecules_in_the_cell": 1, "k_points": "4×2", "energy_of_the_equation_per_molecule_eV": {"rev-vdW-DF2": -1.09, "r²SCAN+rVV10": -1.14, "optB88-vdW": -1.32, "BEEF-vdW": -0.86}, "energy_per_area_in_rev-vdW-DF2_eV_per_nm²": -2.7, "change_of_work_function_eV": {"rev-vdW-DF2": 0.23, "r²SCAN+rVV10": 0.24, "optB88-vdW": 0.23, "BEEF-vdW": 0.23}, "tilt_of_each_tail_degrees": [75], "thickness_Å": 3.6, "each_molecule's_bonds_to_the_face_Å": ["Si–O 1.66"], "packings_relaxed_with_the_potential": 59, "DFT's_other_packings_above_it_eV_per_molecule": [0.08, 0.16]}], "between_the_densities": {"molecules_per_nm²_with_the_lowest_energy_per_molecule": {"rev-vdW-DF2": 2.45, "r²SCAN+rVV10": 2.45, "optB88-vdW": 2.45, "BEEF-vdW": 2.45}, "one_density_is_within_0.05_eV_of_the_lowest_in_every_method": true, "energy_of_each_added_molecule_eV": {"from 2.45 to 4.90 per nm²": {"rev-vdW-DF2": -0.6, "r²SCAN+rVV10": -0.8, "optB88-vdW": -0.9, "BEEF-vdW": 0.0}}, "note": "An added molecule's energy is a small difference between two layers, which magnifies their errors several times."}, "structure_of_one_layer": {"molecules_per_nm²": 4.9, "cell_Å": [[3.727, -3.173, 0.0], [5.402, 6.346, 0.0], [0.0, 0.0, 36.0]], "atoms_Å": ["O 5.86 1.10 2.33 held", "Si 6.59 2.54 2.35 held", "H 7.08 2.81 1.00 held", "O 5.54 3.69 2.77 held", "Si 2.25 0.29 2.84 held", "H 1.73 0.18 1.47 held", "O 3.73 -0.36 2.90 held", "O 2.38 1.84 3.29 held", "Si 5.23 0.02 3.35 held", "O 7.81 2.58 3.41 held", "Si 5.39 4.90 3.85", "O 1.28 -0.48 3.88", "O 5.22 0.53 4.91", "O 5.22 4.29 5.33", "O 4.55 -1.42 6.71", "Si 5.10 0.10 6.48", "O 4.03 1.05 7.27", "Si 5.76 4.60 6.83", "O 7.34 4.91 6.88", "O -0.44 -0.46 7.44", "Si 3.29 -2.02 7.56", "O 6.56 0.24 7.18", "Si 3.99 2.54 7.91", "O 5.43 3.25 7.66", "O 3.38 -1.67 9.17", "O 3.78 2.49 9.53", "Si 2.31 -1.11 10.34", "O 0.86 -1.85 10.00", "O 2.06 0.49 10.20", "C 2.87 -1.49 12.07", "C 3.23 -2.77 12.52", "C 3.46 -3.02 13.88", "C 3.35 -1.98 14.81", "C 3.01 -0.70 14.38", "C 2.77 -0.46 13.02", "H 0.97 -2.83 9.88", "H 1.22 0.88 9.88", "H 3.32 -3.61 11.83", "H 3.73 -4.02 14.20", "H 3.53 -2.18 15.87", "H 2.92 0.12 15.09", "H 2.50 0.55 12.70", "Si 3.03 3.54 10.59", "O 1.41 3.46 10.48", "O 3.50 5.06 10.08", "C 3.57 3.16 12.33", "C 4.92 3.05 12.71", "C 5.27 2.86 14.05", "C 4.28 2.79 15.03", "C 2.93 2.89 14.67", "C 2.59 3.07 13.33", "H 0.87 4.24 10.20", "H 4.48 5.09 9.89", "H 5.72 3.11 11.97", "H 6.32 2.78 14.32", "H 4.56 2.65 16.08", "H 2.15 2.84 15.43", "H 1.53 3.15 13.05"]}, "run_times": ["rev-vdW-DF2 relaxation of a molecule in VASP, with the learned potential PET-MAD-S choosing the steps, 2 runs (18 atoms): 277 to 341 s each on 32 vCPUs (AMD EPYC).", "single points of a molecule in VASP, in rev-vdW-DF2, optB88-vdW, BEEF-vdW (18 atoms): 422 s on 32 vCPUs (AMD EPYC).", "single points of a molecule in VASP, in r²SCAN+rVV10 (18 atoms): 349 s on 32 vCPUs (Intel Xeon).", "rev-vdW-DF2 relaxation of a molecule in VASP, with the learned potential PET-MAD-S choosing the steps (3 atoms): 206 s on 8 vCPUs (AMD EPYC).", "single points of a molecule in VASP, in rev-vdW-DF2, optB88-vdW, BEEF-vdW (3 atoms): 410 s on 8 vCPUs (AMD EPYC).", "single points of a molecule in VASP, in r²SCAN+rVV10 (3 atoms): 295 s on 8 vCPUs (AMD EPYC).", "search over packings with the learned potential PET-MAD-S and D3 (58 atoms): 432 s on 32 vCPUs (AMD EPYC).", "rev-vdW-DF2 relaxation in VASP, with the learned potential PET-MAD-S choosing the steps, 3 runs (58 atoms): 619 to 759 s each on 32 vCPUs (AMD EPYC).", "rev-vdW-DF2 relaxation in VASP, with the learned potential PET-MAD-S choosing the steps, 6 runs (28 to 43 atoms): 403 to 1,565 s each on 16 vCPUs (AMD EPYC, Intel Xeon).", "single points in VASP, in rev-vdW-DF2, optB88-vdW, BEEF-vdW (58 atoms): 651 s on 32 vCPUs (AMD EPYC).", "single points in VASP, in r²SCAN+rVV10, 3 runs (28 to 58 atoms): 575 to 597 s each on 32 vCPUs (AMD EPYC).", "single points in VASP, in rev-vdW-DF2, with spin (58 atoms): 374 s on 32 vCPUs (AMD EPYC).", "single points in VASP, in rev-vdW-DF2, optB88-vdW, BEEF-vdW, 2 runs (28 to 43 atoms): 531 to 554 s each on 16 vCPUs (AMD EPYC).", "search over packings with the learned potential PET-MAD-S and D3 (43 atoms): 327 s on 16 vCPUs (AMD EPYC).", "single points in VASP, in rev-vdW-DF2, with spin (43 atoms): 425 s on 16 vCPUs (AMD EPYC)."]}